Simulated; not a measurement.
{"reaction": "Hf(CH3O)(MeCp)2(CH3) + cyclo[NHSiH2NHSiH2] → Hf(NHSiH2NHSiH2CH3)(CH3O)(MeCp)2", "site": "cyclo[NHSiH2NHSiH2] stands for a silazane ring of two Si. The surface is silicon nitride.", "what": "Exchange, which opens the ring. It breaks Hf–C and Si–N, and makes Hf–N and Si–C.", "abbreviations": {"MeCp": "methylcyclopentadienyl, C6H7"}, "about": "In area-selective deposition, unwanted growth often starts at a few sites or flaws of the surface that should stay bare. This is one first reaction at such a site, of a precursor, a fragment of one, an inhibitor, a co-reactant or a by-product. The second reactant is a small molecule that stands for one site of a surface, and its other groups only cap the bonds that would go on into the solid. It's free in the gas, so it lacks the solid's stiffness, crowding and neighbouring sites, and a cap that bends round and binds can set a value or a trend. Each molecule is taken as a monomer, though some dimerise, as many of Al's do. The entropies and rates are those of two free molecules, so they don't give a chance of sticking to a surface. The reaction was listed by rule, so the same pair may react faster in another way, and its molecules may never have been made. A complex may be held by a cap, and needn't be the lowest. Formulas show which atoms were joined at the start, and no multiple bonds.", "method": {"program": "PySCF 2.15.1, in Gaussian basis sets with density fitting. Elements beyond Kr have scalar-relativistic core potentials, and lighter ones no relativity.", "search": "The learned potential OrbMol-v2 searched each molecule's shapes, conformers and spins. It sought the path from random guesses with the bonds half made, and by drawing the free molecules together, and followed each saddle down on both sides. Isomers of one complex are taken to interconvert freely.", "structures": "The lowest few forms of each molecule and the lowest path's saddles were relaxed in ωB97X-D3(BJ), in def2-TZVP with def2-SVP on C and H. So were that path's intermediates, and the reactants' complex and the deepest one where the potential binds them by over 34 kJ/mol, in one whole spin. That functional also gave the harmonic vibrations (by finite differences), the dipoles, the Mayer bond orders and the Hirshfeld charges, whose free atoms are spherical, spin-restricted Hartree–Fock ones.", "energies": "Single points on those structures in def2-TZVPD, with no counterpoise correction. ωB97M-V is the main method, and each molecule has the spin that is lowest in it. Open shells are unrestricted, and so is a singlet saddle, pair's complex or molecule with a partly filled d shell, where ωB97X-D3(BJ) finds that lower. Those states were tested for stability only in that functional, from which the others start. The d⁰ molecules of Cr, Ru and Os were tested too, unless a doubt says otherwise, but are taken as open shells only where all four functionals prefer that by 8 kJ/mol or more, since exact exchange favours it. Other singlet molecules are restricted and untested. r²SCAN has no exact exchange, and usually puts barriers too low. Spin–orbit coupling is left out, but for the levels of free O, OH and halogen atoms, which are from separate first-order PBE0 runs in our DFT code.", "thermal_terms": "Ideal gases at 1 bar, of rigid rotors with unscaled harmonic vibrations, each in one conformer. The entropy of modes under about 100 cm⁻¹ is damped by Grimme's formula. All the methods share these terms.", "rates": "Transition-state theory from the free reactants over each saddle, with Eckart's tunnelling. That is in series with their meeting, as hard spheres 5 Å across, and with the products' parting, by detailed balance with such a meeting (or for a single product, with its falling apart at kT/h). They're forward rates, in the limit of high pressure, with any complex in a steady state. An error of 10 kJ/mol changes one eightfold at 300 °C. The shared entropies' error can be tenfold too, and isn't in the spread."}, "known_errors": ["Against measurements on small molecules, ωB97M-V missed three of our five marks. Its reaction enthalpies are off by 7 kJ/mol on average (8%) in 27 cases with no transition metal, which passed, and by 20 (24%) in 14 with one, which missed. Its 16 rates of abstraction are off threefold on average, which passed. Its 12 other rates are off twentyfold, and their changes between like cases by 106%, which missed. The worst are its only two of transition metals: Ti(NMe2)4 with NH3 is ten million times too slow, for no known reason, and Fe(CO)4 with H2, which changes spin, 20,000 times too fast. Its 20 activation energies are off by 7 kJ/mol (42%), which missed. In that order CCSD(T), which lacks that Ti case, is off by 6%, 16%, elevenfold, eightfold and 21%. Four more cases have no calculated rate. Nearly all the rates are of silanes and germanes, and none is of Mo, W, Ru, Rh or Ir, nor of an exchange between centres, a silylation, an addition to an oxo or a transfer of O.", "In 47 random cases with a rate, most of them small, a separate search from other random starts gave one over ten times higher in 1 (2%), by 300,000 times, and over ten times lower in 2.", "DFT refines only the potential's lowest saddle for a stage, unless that fails. ", "No site's model was checked against a measurement on a surface. So a small difference between two sites may be chance."], "molecules": {"Hf(CH3O)(MeCp)2(CH3)": {"spin": "singlet", "reacting_bonds": ["Hf–C 2.27 Å, order 1.07"], "charges_e": ["Hf +0.56"], "dipole_D": 1.67, "symmetry_number": 1}, "cyclo[NHSiH2NHSiH2]": {"spin": "singlet", "reacting_bonds": ["Si–N 1.73 Å, order 1.05"], "charges_e": ["Si +0.42"], "dipole_D": 0.0, "symmetry_number": 4}, "Hf(NHSiH2NHSiH2CH3)(CH3O)(MeCp)2": {"spin": "singlet", "reacting_bonds": ["Hf–N 2.10 Å, order 0.99", "Si–C 1.86 Å, order 1.13"], "charges_e": ["Hf +0.60", "Si +0.37"], "dipole_D": 2.88, "symmetry_number": 1}}, "the_parted_bond_in_the_product": "Hf–C 4.37 Å, order 0.00", "reaction_enthalpy_at_298_K_kJ_mol": {"ωB97M-V": -141.4, "PW6B95-D3(BJ)": -138.0, "PBE0-D3(BJ)": -142.9, "r²SCAN-D4": -142.5, "range": "4.9 kJ/mol, 3% of their mean size", "signs": "agree"}, "of_which_zero_point_kJ_mol": 8.7, "reaction_entropy_at_298_K_J_mol_K": -178.7, "ωB97M-V_reaction_free_energy_at_1_bar_kJ_mol": {"100 °C": -74.0, "200 °C": -55.1, "300 °C": -36.2, "400 °C": -17.4}, "paths": [{"whole_spin": "singlet", "tries": 224, "path": "The lowest found. A lower one may exist.", "stages": [{"imaginary_mode_cm-1": "169i", "enthalpy_over_the_free_reactants_at_298_K_kJ_mol": {"ωB97M-V": 60.2, "PW6B95-D3(BJ)": 48.1, "PBE0-D3(BJ)": 58.1, "r²SCAN-D4": 63.5, "range": "15.4 kJ/mol, 27% of their mean size", "signs": "agree"}, "of_which_zero_point_kJ_mol": 11.1, "entropy_at_298_K_J_mol_K": -218.3, "parting": ["Hf–C 2.46 Å, order 0.60", "Si–N 1.82 Å, order 0.80"], "forming": ["Hf–N 2.40 Å, order 0.37", "Si–C 2.31 Å, order 0.52"], "other_bonds_between_the_two": ["Hf–Si 3.25 Å, order 0.14"], "charge_on_the_first_reactants_atoms_e": 0.11, "structure_Å": "Hf 0.00 0.00 0.00; C -0.28 -2.43 -0.23; H 0.34 -2.26 -1.13; H -1.33 -2.44 -0.55; H -0.03 -3.47 0.02; C 0.26 2.46 -2.56; H 0.04 3.44 -2.10; H -0.69 1.96 -2.77; H 0.77 2.65 -3.52; C 1.12 1.63 -1.66; C 1.59 1.99 -0.37; H 1.37 2.93 0.14; C 2.39 0.95 0.15; H 2.88 0.94 1.11; C 2.42 -0.08 -0.83; H 2.97 -1.03 -0.77; C 1.66 0.34 -1.94; H 1.49 -0.23 -2.85; C -3.34 1.21 -0.78; H -2.92 1.76 -1.63; H -4.24 1.74 -0.42; H -3.64 0.21 -1.13; C -2.34 1.09 0.33; C -2.24 0.03 1.26; H -2.86 -0.87 1.27; C -1.23 0.36 2.21; H -0.97 -0.24 3.08; C -0.65 1.58 1.82; H 0.16 2.10 2.34; C -1.33 2.03 0.65; H -1.15 2.96 0.11; C -1.24 -0.80 -2.89; H -1.00 -1.89 -2.88; H -0.57 -0.33 -3.64; H -2.28 -0.70 -3.27; O -1.11 -0.22 -1.64; N 1.24 -1.12 1.71; H 2.03 -1.44 1.16; Si 0.13 -2.52 2.04; H 0.84 -3.81 1.86; H -1.34 -2.70 2.08; N 0.45 -2.07 3.77; H 0.03 -2.42 4.61; Si 1.60 -0.88 3.43; H 3.04 -1.16 3.70; H 1.33 0.50 3.92"}]}], "rates": {"°C": [100, 200, 300, 400], "log10_rate_constant_cm3_per_molecule_and_s": {"ωB97M-V": [-26.2, -24.3, -22.9, -22.0], "PW6B95-D3(BJ)": [-24.5, -22.9, -21.8, -21.0], "PBE0-D3(BJ)": [-25.9, -24.0, -22.7, -21.8], "r²SCAN-D4": [-26.7, -24.6, -23.2, -22.2], "range": [2.2, 1.7, 1.4, 1.2]}, "ωB97M-V_log10_chance_per_collision": [-16.6, -14.7, -13.4, -12.5], "ωB97M-V_limited_at_300_°C_by": "a saddle", "ωB97M-V_tunnelling_factor_at_the_highest_saddle": [1.0, 1.0, 1.0, 1.0]}, "doubts": ["Some of these results are doubtful; see the notes after them."], "notes_on_the_results": {"doubts": ["cyclo[NHSiH2NHSiH2] has an imaginary mode, of 164i cm⁻¹, which is counted as real. A lower structure may lie near."]}, "run_times": ["search over shapes, conformers and spins, with the learned potential OrbMol-v2, 2 runs (36 to 46 atoms): 297 to 810 s each on 16 vCPUs (AMD EPYC).", "ωB97X-D3(BJ) relaxations and vibrations, and single points in four functionals, in PySCF (36 atoms): 8,254 s on 16 vCPUs (AMD EPYC).", "search over shapes, conformers and spins, with the learned potential OrbMol-v2 (10 atoms): 28 s on 4 vCPUs (AMD EPYC).", "ωB97X-D3(BJ) relaxations and vibrations, and single points in four functionals, in PySCF (10 atoms): 187 s on 8 vCPUs (AMD EPYC).", "ωB97X-D3(BJ) relaxations and vibrations, and single points in four functionals, in PySCF (46 atoms): 16,849 s on 32 vCPUs (AMD EPYC).", "search for a reaction's path, with the learned potential OrbMol-v2 (46 atoms): 4,328 s on 16 vCPUs (AMD EPYC).", "ωB97X-D3(BJ) saddle search and vibrations, and single points in four functionals, in PySCF (46 atoms): 11,537 s on 32 vCPUs (AMD EPYC).", "search for a reaction's path, with the learned potential OrbMol-v2 (46 atoms): 3,660 s on 32 vCPUs (AMD EPYC)."]}